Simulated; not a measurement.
{"series": "Guests on sites of As at the coherent twin boundary on (1 1 1) in zinc-blende InAs", "what_changes": "the guest", "about": "These values are gathered from the members' own records, and the series may have further members that aren't given here. A pair of members is compared in the methods that have both. The methods disagree on it if two put it in opposite orders, each by more than any stated margin, and it's otherwise too close to tell if one is within that margin. Signs are counted likewise. A percentage is null where the mean size is within the margin. Agreement between methods doesn't show that they're right.", "quantities": [{"quantity": "the segregation energy on the site nearest the fault's middle, in eV", "methods_and_checks": [{"for": ["a vacancy of As, at a charge of +1", "O on a site of As, at a charge of +1", "S on a site of As, at a charge of +1", "Se on a site of As, at a charge of +1", "Te on a site of As, at a charge of +1"], "about": "Each energy is against a site far from the fault, and is negative where the fault binds the guest. The fault is polar: in r²SCAN an electron's potential energy steps by +0.012 eV across it, as the height rises towards the cation face. So a positive guest lies 0.012 eV higher anywhere below the fault, until free carriers screen the step. Its energies are shifted to count from the crystal on the other side, with the repeated cell's own field taken out. Every method takes r²SCAN's step, so they agree more than they otherwise would. r²SCAN relaxed a member in our DFT code, with plane waves and PAW, and any other functional is a single point on that structure, scaled to its own volume but for HSE06 and TASK. No segregation energy has been checked against a measurement."}, {"for": ["C on a site of As, at a charge of −1", "Si on a site of As, at a charge of −1", "Ge on a site of As, at a charge of −1", "Sn on a site of As, at a charge of −1"], "about": "Each energy is against a site far from the fault, and is negative where the fault binds the guest. The fault is polar: in r²SCAN an electron's potential energy steps by +0.012 eV across it, as the height rises towards the cation face. So a negative guest lies 0.012 eV higher anywhere above the fault, until free carriers screen the step. Its energies are shifted to count from the crystal on the other side, with the repeated cell's own field taken out. Every method takes r²SCAN's step, so they agree more than they otherwise would. r²SCAN relaxed a member in our DFT code, with plane waves and PAW, and any other functional is a single point on that structure, scaled to its own volume but for HSE06 and TASK. No segregation energy has been checked against a measurement."}, {"for": ["N on a site of As, neutral", "P on a site of As, neutral", "Sb on a site of As, neutral", "Bi on a site of As, neutral"], "about": "Each energy is against a site far from the fault, and is negative where the fault binds the guest. r²SCAN relaxed a member in our DFT code, with plane waves and PAW, and any other functional is a single point on that structure, scaled to its own volume but for HSE06 and TASK. No segregation energy has been checked against a measurement."}], "members": [{"member": "a vacancy of As, at a charge of +1", "note": "The two farthest sites differ by 0.018 eV, or 58% of the largest energy near the fault, so the reference is that uncertain.", "r2SCAN": -0.031, "HSE06": -0.031, "PBEsol": -0.043}, {"member": "C on a site of As, at a charge of −1", "r2SCAN": 0.031, "HSE06": 0.024, "PBEsol": 0.027}, {"member": "N on a site of As, neutral", "r2SCAN": -0.006, "HSE06": -0.014, "PBEsol": -0.011}, {"member": "O on a site of As, at a charge of +1", "r2SCAN": -0.045, "HSE06": -0.052, "PBEsol": -0.049}, {"member": "Si on a site of As, at a charge of −1", "r2SCAN": 0.024, "HSE06": 0.023, "PBEsol": 0.023}, {"member": "P on a site of As, neutral", "r2SCAN": 0.002, "HSE06": 0.001, "PBEsol": 0.001}, {"member": "S on a site of As, at a charge of +1", "r2SCAN": -0.016, "HSE06": -0.015, "PBEsol": -0.018}, {"member": "Ge on a site of As, at a charge of −1", "r2SCAN": 0.021, "HSE06": 0.02, "PBEsol": 0.021}, {"member": "Se on a site of As, at a charge of +1", "r2SCAN": -0.015, "HSE06": -0.013, "PBEsol": -0.016, "r2SCAN in VASP": -0.015}, {"member": "Sn on a site of As, at a charge of −1", "r2SCAN": 0.009, "HSE06": 0.01, "PBEsol": 0.01}, {"member": "Sb on a site of As, neutral", "r2SCAN": -0.005, "HSE06": -0.003, "PBEsol": -0.005}, {"member": "Te on a site of As, at a charge of +1", "r2SCAN": -0.014, "HSE06": -0.01, "PBEsol": -0.015}, {"member": "Bi on a site of As, neutral", "r2SCAN": -0.009, "HSE06": -0.007, "PBEsol": -0.009}], "agreement": {"margin": 0.01, "all methods": {"on_each_member's_sign": {"agree": 7, "disagree": 0, "too_close_to_tell": 6}, "on_each_pair's_order": {"agree": 55, "disagree": 0, "too_close_to_tell": 23}}, "HSE06 against r2SCAN": {"on_each_member's_sign": {"agree": 7, "disagree": 0, "too_close_to_tell": 6}, "on_each_pair's_order": {"agree": 56, "disagree": 0, "too_close_to_tell": 22}, "mean_difference": -0.001, "mean_absolute_difference_as_percent_of_the_mean_size": 16.2, "mean_absolute_difference_in_changes_between_members_as_percent_of_their_mean_size": 17.0}, "PBEsol against r2SCAN": {"on_each_member's_sign": {"agree": 8, "disagree": 0, "too_close_to_tell": 5}, "on_each_pair's_order": {"agree": 56, "disagree": 0, "too_close_to_tell": 22}, "mean_difference": -0.00231, "mean_absolute_difference_as_percent_of_the_mean_size": 14.0, "mean_absolute_difference_in_changes_between_members_as_percent_of_their_mean_size": 13.5}}}, {"quantity": "the segregation energy on the next site, 2.2 Å from the fault's middle, in eV", "methods_and_checks": [{"for": ["a vacancy of As, at a charge of +1", "O on a site of As, at a charge of +1", "S on a site of As, at a charge of +1", "Se on a site of As, at a charge of +1", "Te on a site of As, at a charge of +1"], "about": "Each energy is against a site far from the fault, and is negative where the fault binds the guest. The fault is polar: in r²SCAN an electron's potential energy steps by +0.012 eV across it, as the height rises towards the cation face. So a positive guest lies 0.012 eV higher anywhere below the fault, until free carriers screen the step. Its energies are shifted to count from the crystal on the other side, with the repeated cell's own field taken out. Every method takes r²SCAN's step, so they agree more than they otherwise would. r²SCAN relaxed a member in our DFT code, with plane waves and PAW, and any other functional is a single point on that structure, scaled to its own volume but for HSE06 and TASK. No segregation energy has been checked against a measurement."}, {"for": ["C on a site of As, at a charge of −1", "Si on a site of As, at a charge of −1", "Ge on a site of As, at a charge of −1", "Sn on a site of As, at a charge of −1"], "about": "Each energy is against a site far from the fault, and is negative where the fault binds the guest. The fault is polar: in r²SCAN an electron's potential energy steps by +0.012 eV across it, as the height rises towards the cation face. So a negative guest lies 0.012 eV higher anywhere above the fault, until free carriers screen the step. Its energies are shifted to count from the crystal on the other side, with the repeated cell's own field taken out. Every method takes r²SCAN's step, so they agree more than they otherwise would. r²SCAN relaxed a member in our DFT code, with plane waves and PAW, and any other functional is a single point on that structure, scaled to its own volume but for HSE06 and TASK. No segregation energy has been checked against a measurement."}, {"for": ["N on a site of As, neutral", "P on a site of As, neutral", "Sb on a site of As, neutral", "Bi on a site of As, neutral"], "about": "Each energy is against a site far from the fault, and is negative where the fault binds the guest. r²SCAN relaxed a member in our DFT code, with plane waves and PAW, and any other functional is a single point on that structure, scaled to its own volume but for HSE06 and TASK. No segregation energy has been checked against a measurement."}], "members": [{"member": "a vacancy of As, at a charge of +1", "note": "The two farthest sites differ by 0.018 eV, or 58% of the largest energy near the fault, so the reference is that uncertain.", "r2SCAN": 0.0, "HSE06": 0.002, "PBEsol": -0.004}, {"member": "C on a site of As, at a charge of −1", "r2SCAN": 0.011, "HSE06": 0.009, "PBEsol": 0.011}, {"member": "N on a site of As, neutral", "r2SCAN": 0.006, "HSE06": 0.005, "PBEsol": 0.006}, {"member": "O on a site of As, at a charge of +1", "r2SCAN": 0.014, "HSE06": 0.014, "PBEsol": 0.014}, {"member": "Si on a site of As, at a charge of −1", "r2SCAN": 0.007, "HSE06": 0.006, "PBEsol": 0.006}, {"member": "P on a site of As, neutral", "r2SCAN": -0.001, "HSE06": -0.001, "PBEsol": -0.001}, {"member": "S on a site of As, at a charge of +1", "r2SCAN": 0.007, "HSE06": 0.009, "PBEsol": 0.007}, {"member": "Ge on a site of As, at a charge of −1", "r2SCAN": 0.008, "HSE06": 0.007, "PBEsol": 0.008}, {"member": "Se on a site of As, at a charge of +1", "r2SCAN": 0.007, "HSE06": 0.008, "PBEsol": 0.006, "r2SCAN in VASP": 0.007}, {"member": "Sn on a site of As, at a charge of −1", "r2SCAN": 0.005, "HSE06": 0.004, "PBEsol": 0.004}, {"member": "Sb on a site of As, neutral", "r2SCAN": -0.003, "HSE06": -0.003, "PBEsol": -0.004}, {"member": "Te on a site of As, at a charge of +1", "r2SCAN": 0.002, "HSE06": 0.005, "PBEsol": 0.001}, {"member": "Bi on a site of As, neutral", "r2SCAN": -0.001, "HSE06": -0.001, "PBEsol": -0.002}], "agreement": {"margin": 0.01, "all methods": {"on_each_member's_sign": {"agree": 1, "disagree": 0, "too_close_to_tell": 12}, "on_each_pair's_order": {"agree": 5, "disagree": 0, "too_close_to_tell": 73}}, "HSE06 against r2SCAN": {"on_each_member's_sign": {"agree": 1, "disagree": 0, "too_close_to_tell": 12}, "on_each_pair's_order": {"agree": 5, "disagree": 0, "too_close_to_tell": 73}, "mean_difference": 0.000154, "mean_absolute_difference_as_percent_of_the_mean_size": null, "mean_absolute_difference_in_changes_between_members_as_percent_of_their_mean_size": null}, "PBEsol against r2SCAN": {"on_each_member's_sign": {"agree": 2, "disagree": 0, "too_close_to_tell": 11}, "on_each_pair's_order": {"agree": 10, "disagree": 0, "too_close_to_tell": 68}, "mean_difference": -0.000769, "mean_absolute_difference_as_percent_of_the_mean_size": null, "mean_absolute_difference_in_changes_between_members_as_percent_of_their_mean_size": null}}}]}